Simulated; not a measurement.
{"formula": "NaCm(CO3)2", "space_group": "Pmc2_1", "property": "Bader charges", "method": {"name": "r²SCAN, with Bader's analysis of the density", "program": "our DFT code", "known_error": "In our tests on over 100 crystals, our DFT code's and VASP's mean charges of an element differed by 0.01 e in the median, and by about 0.3 e at most, in perchlorates, where our DFT code's match a calculation with all the electrons."}, "notes": ["A Bader charge is not an oxidation state: in a salt it's usually smaller, and in an alloy it also counts how the atoms share the space.", "Our own script averages the atoms' charges, and gives any maximum of the density on a bond between two like atoms of a non-metal or metalloid to those atoms.", "The values leave out spin–orbit coupling.", "The remaining notes are on the crystal's structure and ground state.", "Nearly all the compounds of Cm from which the hull is built are copies of like elements' compounds, so a missing competing phase is likelier than usual.", "The gap in r²SCAN is typically 20 to 30% too narrow, by our tests.", "With spin–orbit coupling a gap in r²SCAN is usually too narrow, so it needn't be nearer the real one than the gap without.", "r²SCAN can choose the wrong magnetic order, or give one to a crystal that really has none."], "caution": "The crystal's structure or ground state is in some doubt; see the notes after the results.", "structure": {"cell": {"a": 5.115, "b": 6.348, "c": 7.035}, "sites": [["Na", "2a", 0, 0.0219, 0], ["Cm", "2b", 0.5, 0.3657, 0.2989], ["C", "2a", 0, 0.4678, 0.9701], ["C", "2b", 0.5, 0.0854, 0.7153], ["O", "2a", 0, 0.3544, 0.3846], ["O", "2b", 0.5, 0.2699, 0.6367], ["O", "4c", 0.2207, 0.3787, 0.0065], ["O", "4c", 0.2869, 0.0112, 0.2525]], "relaxed_in": "r²SCAN", "starting_structure": "a guess, made by putting other elements into another crystal's structure, with its cell estimated from like compounds, by learned potentials and a fit to DFT's volumes"}, "values": {"mean_charges_e": {"Na": 0.9, "Cm": 2.27, "C": 2.36, "O": -1.31}, "mean_basin_volumes_Å3": {"Na": 7.8, "Cm": 16.5, "C": 3.3, "O": 13.9}}, "ground_state": {"method": "r²SCAN", "program": "our DFT code", "energy_above_hull_meV_per_atom": 0, "magnetic_order": "antiferromagnetic"}, "notes_on_the_results": {"notes": ["The remaining notes are on the crystal's structure and ground state.", "The ground state's band edges weren't searched for again with spin–orbit coupling, so its gap with that may be too wide."]}, "run_times": {"this_property": ["Our DFT code, r²SCAN single point with Bader charges (40 atoms, 90 k-points, spin-polarised): 2.1 min on 16 vCPUs (Intel Xeon)."]}}